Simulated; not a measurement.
{"film": "amorphous In–Ga–Zn oxide (In:Ga:Zn = 2:1:1)", "defect": "two H in an oxygen vacancy", "series": "Pairs of H in oxygen vacancies in amorphous In–Ga–Zn oxide (In:Ga:Zn = 2:1:1), from site to site", "method": "Plane-wave PAW DFT in our DFT code, at the one k-point (¼, ¼, ¼) and at the film's own fixed lattice. r²SCAN found the structures, with the middle of a smooth cutoff at 330 eV in the searches and then at 540 eV. HSE06, DD-PBE0 and HISS are single points at those structures, at 510 eV. DD-PBE0 has 1/ε∞ = 0.267 of exact exchange, by the film's calculated ε∞, and HISS is a double range-separated hybrid. An even number of electrons was relaxed without spin, and then tested for a lower magnetic state in r²SCAN, but in the hybrids only at saddles with a narrow gap. \"HSE06, relaxed\" is no single point, but has each structure converged again in HSE06. At each charge DFT relaxed starting structures about the site, and for a full shell that stayed there a learned potential proposed more. The lowest form at the site was taken, which needn't be the lowest in the cell. Where hops were searched, it then settled, step by step, into any lower minimum that it reaches with its electrons kept, either over less than 0.2 eV or, if that minimum is no hop away, by a way no higher than its lowest hop. Values are for the settled form unless they say otherwise. At charge 0 only forms with both H on metals were searched, and others may lie lower. At +2, which was searched less widely, the pair is H₂, or one H on metal with a hydroxyl near it. A hop moves an O or H by over 1.5 Å to another site, or changes what an H is bonded to. It keeps any trapped electrons at every minimum and saddle on its way, and in r²SCAN has a barrier back of at least 0.15 eV. Its barrier is r²SCAN's highest saddle over the start, with no zero-point energy or correction for images. Where it has several, those within 0.1 eV of that one were tested too, and some lower ones, as where its prefactor is large. Its rate adds the waiting time over any of them that lengthens the wait by a quarter or more in some method. An untested one may still be the slowest. A rate is along that one way, and counts no time in any minimum but the start. A hop's end may fall further. A single hop may be undone, so these aren't the activation energies of diffusion. Climbing-image nudged elastic bands (NEBs) ran towards the likeliest neighbouring minima. A saddle was sought at each hump, and any that converged was relaxed down both sides, until saddles, or NEBs with no hump, joined the two ends, or a few rounds had run. The lowest hops found are given, with each sort of end in turn. Rates are from harmonic transition-state theory with quantum modes and no thermal expansion, times Skodje and Truhlar's tunnelling factor for a parabolic barrier. A prefactor is one saddle's rate divided by exp(−barrier/kT), so it includes the zero-point energy, which the barrier leaves out. Every method's rate has r²SCAN's prefactor, in which any other mode within 15 cm⁻¹ of zero counts as 15. The modes are the whole cell's, at the lower cutoff. Structures and charges are r²SCAN's. In, Ga and Zn count as bonded to O within 2.65, 2.35 and 2.5 Å, and to H within 2.45, 2.2 and 2.25. A bond to O is broken or made if it passes that by 0.15 Å on both sides. Coordinates are in Å from the O, the vacant site, the H or the middle of two H.", "film's_making": "The film is modelled by 8 cubic, periodic and stoichiometric cells of 171 atoms, with no surface and no hydrogen of their own. A learned potential cooled each from a melt, at 10 K/ps from 1,900 to 700 K, at no pressure. r²SCAN relaxed the cells to zero pressure, though a cube keeps a shear stress of about 1 GPa, and aged them: it put a vacancy (neutral, and +2) or a proton at each O, or a hydride beside each metal atom, relaxed, undid that and relaxed again, and kept any form that was over 0.04 eV lower with no O–O or metal–metal bond. A wider search can still find lower ones. A sputtered or ALD film isn't made so, and its structure may differ.", "known_errors": "At 34 sites r²SCAN's search was repeated with twice the effort and another seed. Of their 50 lowest barriers, 37 stayed within 0.05 eV. The rest moved by a median of 24%, and three several-fold, mostly as the defect began in another form. At the full cutoff and with opposite finite differences, 12 hops' r²SCAN prefactors moved by 0.08 of a decade (root mean square; 20%), but the harmonic approximation itself wasn't tested. Converged again in cells eight times as large, in r²SCAN at the lower cutoff, 61 barriers moved by 0.10 eV (root mean square; 12% of their mean), and most where the defect rearranges the film widely. Nine more had saddles whose filled level lay over r²SCAN's conduction edge or within 0.3 eV of it, and at least four of those ionised. Even with their electrons kept at the defect, the nine fell by 25% on average (17% in HSE06 at those structures), and two by over 75%. At the same structures, 31 r²SCAN barriers differed in VASP by 0.05 eV (root mean square; 6%). Against the RPA at the same structures, 36 barriers of defects with H were on average 12% lower in r²SCAN, and 7 to 8% in HSE06 and DD-PBE0, while HISS's scattered by 12%. For 24 of bare vacancies, the root mean square difference was 5% in HSE06 and DD-PBE0, 10% in r²SCAN and 14% in HISS.", "lab_check": "We found no measured barrier or rate that is known to be this defect's, so these values are unchecked. Models of films' anneals and transistors' drift that were built on like calculations have missed their tests against measurements.", "cell": {"atoms": "In36 Ga18 Zn18 O99", "side_Å": 13.01, "film's_density_g/cm³": 6.1}, "site": "cell 2, site 107 (In3Zn), an O that was chosen at random, apart from its cell's others", "charges": [{"charge": "0", "start": {"vacant_O_site_in_the_perfect_film": {"its_metals_(and_how_many_O_each_has)": "Zn at 1.94 Å (4 O), In at 2.12 Å (6 O), In at 2.14 Å (6 O), In at 2.19 Å (6 O)", "Bader_charge_e": -1.28, "electron's_potential_energy_over_the_mean_at_O_eV": -0.26}, "hydrogen_is": "two H on metals", "hydrogen": [{"nearest_O_Å": 2.608, "its_metals": "In at 1.91 Å (5 O), In at 2.14 Å (5 O), In at 2.41 Å (5 O)", "other_H_Å": 3.099, "Bader_charge_e": -0.47}, {"nearest_O_Å": 2.549, "its_metals": "In at 1.86 Å (4 O), Zn at 1.94 Å (3 O), In at 2.28 Å (5 O)", "other_H_Å": 3.099, "Bader_charge_e": -0.47}]}, "search": "121 relaxations at neighbouring places, 30 NEBs and 42 saddles", "ionising": "It can give electrons to the conduction band, as it becomes one H on metal and a hydroxyl. In r²SCAN the lowest such way found has its top 1.18 eV over the start. That is only an upper bound, and has no rate, since the band lies well over its true edge at this k-point.", "hops": [{"hop": "H moves among the metals", "saddles_on_the_way": 2, "at_the_highest": "a rearrangement on the way", "H_moves_Å": [0.45, 1.69], "film's_change": {"furthest_move": "Zn by 1.52 Å", "move_over_0.5_Å": "1 Zn and 1 In", "bonds_broken": "2 In–O and 1 Zn–O", "bonds_made": "1 In–O"}, "saddle": {"its_unstable_mode_moves_most": "In", "hydrogen": [{"nearest_O_Å": 2.495, "its_metals": "Zn at 1.74 Å (2 O), In at 1.88 Å (5 O), In at 2.28 Å (4 O)", "other_H_Å": 2.326, "Bader_charge_e": -0.5}, {"nearest_O_Å": 2.347, "its_metals": "Zn at 1.67 Å (2 O), In at 1.93 Å (4 O)", "other_H_Å": 2.326, "Bader_charge_e": -0.45}], "moving_O's_metals": "Zn at 1.89 Å (2 O), In at 2.09 Å (6 O), In at 2.11 Å (5 O)", "atoms_within_3.5_Å_of_the_moving_O_xyz": "O 0.00 0.00 0.00; Zn 0.06 1.89 0.05; In -1.64 -1.27 -0.24; In 1.45 -1.32 0.78; O -0.06 -2.67 0.34; H 1.18 2.09 1.27; H -1.14 2.31 1.23; O 0.75 -0.54 2.72; O -2.28 -0.68 1.77; In -1.04 0.59 2.72; O 0.31 2.84 -1.56; O 1.79 0.51 -2.70; O 3.27 -0.57 -0.04", "imaginary_wavenumber_cm⁻¹": 35}, "end": {"hydrogen_is": "two H on metals", "hydrogen": [{"nearest_O_Å": 2.571, "its_metals": "Zn at 1.70 Å (2 O), In at 1.81 Å (5 O)", "other_H_Å": 2.319, "Bader_charge_e": -0.46}, {"nearest_O_Å": 2.332, "its_metals": "Zn at 1.68 Å (2 O), In at 1.90 Å (4 O)", "other_H_Å": 2.319, "Bader_charge_e": -0.44}]}, "end_over_the_start_eV": {"r²SCAN": 0.26, "HSE06": 0.23, "DD-PBE0": 0.22, "HISS": 0.08, "HSE06, relaxed": 0.22}, "barrier_eV": {"r²SCAN": 0.43, "HSE06": 0.35, "DD-PBE0": 0.34, "HISS": 0.2, "HSE06, relaxed": 0.33}, "barrier's_range_across_methods": {"eV": 0.24, "percent_of_their_mean": 71}, "repeats": [{"method": "r²SCAN in VASP 6.6.1, with its usual PAW potentials (In_d, Ga_d, Zn, O and H), at 600 eV and at the same k-point and structures. Where a filled level lies within 0.5 eV of the conduction edge, the lower of a singlet and a triplet is taken. A charged cell's PBEsol start warns of BRMIX, as it begins from neutral atoms.", "barrier_eV": 0.47}], "zero-point_change_eV": 0.05, "other_saddles_that_slow_it": [{"over_r²SCAN's_highest_eV": {"r²SCAN": -0.26, "HSE06": -0.18, "DD-PBE0": -0.17, "HISS": -0.03}, "imaginary_wavenumber_cm⁻¹": 66, "zero-point_change_eV": -0.01, "prefactor_THz": {"100 °C": 3.9, "250 °C": 3.7, "400 °C": 3.7}}], "rates": {"100 °C": {"prefactor_THz": 0.89, "log10_of_the_rate_per_second": {"r²SCAN": 6.1, "HSE06": 7.2, "DD-PBE0": 7.3, "HISS": 9.2, "HSE06, relaxed": 7.5}, "range_in_decades": 3.1, "H's_rate_over_D's": 0.8}, "250 °C": {"prefactor_THz": 1.4, "log10_of_the_rate_per_second": {"r²SCAN": 8.0, "HSE06": 8.7, "DD-PBE0": 8.8, "HISS": 10.2, "HSE06, relaxed": 8.9}, "range_in_decades": 2.2, "H's_rate_over_D's": 0.9}, "400 °C": {"prefactor_THz": 1.7, "log10_of_the_rate_per_second": {"r²SCAN": 9.0, "HSE06": 9.6, "DD-PBE0": 9.7, "HISS": 10.6, "HSE06, relaxed": 9.7}, "range_in_decades": 1.7, "H's_rate_over_D's": 0.9}}, "notes": ["Its rates, and H's over D's (in r²SCAN), count the other saddle given too, while the barrier and the prefactor beside them are those of r²SCAN's highest alone. A height over it is from single points at both saddles, as the search left them, with spin tested only at a narrow gap. Relaxed HSE06 takes HSE06's."]}, {"hop": "from two H on metals to H₂", "saddles_on_the_way": 1, "H_moves_Å": [2.9, 0.47], "film's_change": {"furthest_move": "In by 0.93 Å", "move_over_0.5_Å": "1 In, 1 Zn and 1 O", "bonds_broken": "2 In–O", "bonds_made": "1 In–O and 1 Zn–O"}, "saddle": {"its_unstable_mode_moves_most": "H", "hydrogen": [{"nearest_O_Å": 2.504, "its_metals": "In at 2.04 Å (5 O), In at 2.32 Å (5 O)", "other_H_Å": 1.067, "Bader_charge_e": -0.16}, {"nearest_O_Å": 2.525, "its_metals": "In at 2.01 Å (4 O)", "other_H_Å": 1.067, "Bader_charge_e": -0.32}], "atoms_within_3.5_Å_of_the_moving_H_xyz": "H 0.00 0.00 0.00; H 0.84 -0.23 -0.61; In -1.44 -0.98 1.06; In 0.17 1.51 1.76; O -0.76 -2.12 -1.10; Zn -0.53 -0.89 -2.39; O 2.02 -0.14 1.71; O 0.25 2.78 0.09; In 2.79 -0.49 -0.22; O 0.10 -2.42 1.62; O -0.43 0.91 -2.83; O -0.58 -0.17 3.00; Ga 1.01 -1.25 2.88; O 2.68 1.53 -1.23; In 0.79 -3.36 -0.21", "imaginary_wavenumber_cm⁻¹": 914}, "end": {"hydrogen_is": "H₂", "hydrogen": [{"nearest_O_Å": 2.199, "its_metals": "In at 2.42 Å (5 O)", "other_H_Å": 0.751, "Bader_charge_e": -0.03}, {"nearest_O_Å": 2.104, "other_H_Å": 0.751, "Bader_charge_e": 0.0}], "trapped_electrons": {"of_the_highest_filled_level": "In with 5 O has 21% (and gains 0.69 e), In with 4 O has 8% (and gains 0.26 e), In with 5 O has 7% (and gains 0.22 e)", "closest_of_those_metals": "In–In at 2.93 Å, against 3.26 in the perfect film"}}, "end_over_the_start_eV": {"r²SCAN": 0.18, "HSE06": 0.19, "DD-PBE0": 0.22, "HISS": 0.29, "HSE06, relaxed": 0.18}, "barrier_eV": {"r²SCAN": 1.12, "HSE06": 1.22, "DD-PBE0": 1.26, "HISS": 1.43, "HSE06, relaxed": 1.21}, "barrier's_range_across_methods": {"eV": 0.3, "percent_of_their_mean": 24}, "zero-point_change_eV": -0.08, "rates": {"100 °C": {"prefactor_THz": 250.0, "log10_of_the_rate_per_second": {"r²SCAN": -0.8, "HSE06": -2.0, "DD-PBE0": -2.6, "HISS": -4.9, "HSE06, relaxed": -2.0}, "range_in_decades": 4.1, "H's_rate_over_D's": 2.5}, "250 °C": {"prefactor_THz": 130.0, "log10_of_the_rate_per_second": {"r²SCAN": 3.3, "HSE06": 2.4, "DD-PBE0": 1.9, "HISS": 0.4, "HSE06, relaxed": 2.4}, "range_in_decades": 2.9, "H's_rate_over_D's": 1.9}, "400 °C": {"prefactor_THz": 96.0, "log10_of_the_rate_per_second": {"r²SCAN": 5.6, "HSE06": 4.9, "DD-PBE0": 4.5, "HISS": 3.3, "HSE06, relaxed": 4.9}, "range_in_decades": 2.3, "H's_rate_over_D's": 1.6}}}, {"hop": "from two H on metals to one H on metal and a hydroxyl", "saddles_on_the_way": 2, "H_moves_Å": [2.5, 0.16], "film's_change": {"furthest_move": "Zn by 1.36 Å", "move_over_0.5_Å": "1 Zn and 1 O", "bonds_broken": "1 In–O and 1 Zn–O"}, "saddle": {"its_unstable_mode_moves_most": "H", "hydrogen": [{"nearest_O_Å": 1.443, "next_O_Å": 2.6, "between_those_O_Å": 3.33, "nearest_O's_metals": "Ga at 1.89 Å (4 O), In at 2.16 Å (5 O), In at 2.27 Å (7 O)", "its_metals": "Zn at 1.72 Å (2 O), In at 2.21 Å (5 O)", "other_H_Å": 2.802, "Bader_charge_e": -0.04}, {"nearest_O_Å": 2.467, "its_metals": "In at 1.86 Å (4 O), Zn at 1.94 Å (2 O), In at 2.28 Å (5 O)", "other_H_Å": 2.802, "Bader_charge_e": -0.47}], "atoms_within_3.5_Å_of_the_moving_H_xyz": "H 0.00 0.00 0.00; O 0.86 1.14 0.21; Zn -0.10 -1.51 -0.81; In 0.85 -0.01 2.04; O 0.19 -0.66 -2.51; H 1.77 -2.03 -0.79; In -2.80 -0.14 0.40; O -0.72 1.24 2.50; Ga 2.40 1.53 -0.82; In -0.49 2.77 1.01; O -2.54 -0.65 -1.69; Ga -1.37 0.25 -2.84; O -2.51 1.92 0.21; O -1.13 1.98 -2.21; In -0.98 -2.82 1.56; O -0.27 -3.41 -0.59", "imaginary_wavenumber_cm⁻¹": 1205}, "end": {"hydrogen_is": "one H on metal and a hydroxyl", "hydrogen": [{"nearest_O_Å": 0.992, "next_O_Å": 1.81, "between_those_O_Å": 2.75, "nearest_O's_metals": "Ga at 1.93 Å (4 O), In at 2.26 Å (5 O), In at 2.40 Å (7 O)", "other_H_Å": 3.081, "Bader_charge_e": 0.62}, {"nearest_O_Å": 2.53, "its_metals": "Zn at 1.83 Å (2 O), In at 1.86 Å (4 O), In at 2.23 Å (5 O)", "other_H_Å": 3.081, "Bader_charge_e": -0.47}], "trapped_electrons": {"of_the_highest_filled_level": "Zn with 2 O has 15% (and gains 0.49 e), In with 4 O has 12% (and gains 0.51 e), In with 5 O has 8% (and gains 0.27 e)", "closest_of_those_metals": "Zn–In at 2.62 Å, against 3.15 in the perfect film"}}, "end_over_the_start_eV": {"r²SCAN": -0.05, "HSE06": -0.16, "DD-PBE0": -0.15, "HISS": -0.07, "HSE06, relaxed": -0.17}, "barrier_eV": {"r²SCAN": 1.38, "HSE06": 1.47, "DD-PBE0": 1.51, "HISS": 1.7, "HSE06, relaxed": 1.46}, "barrier's_range_across_methods": {"eV": 0.32, "percent_of_their_mean": 22}, "zero-point_change_eV": -0.05, "rates": {"100 °C": {"prefactor_THz": 190.0, "log10_of_the_rate_per_second": {"r²SCAN": -4.3, "HSE06": -5.6, "DD-PBE0": -6.1, "HISS": -8.7, "HSE06, relaxed": -5.4}, "range_in_decades": 4.4, "H's_rate_over_D's": 3.0}, "250 °C": {"prefactor_THz": 82.0, "log10_of_the_rate_per_second": {"r²SCAN": 0.7, "HSE06": -0.2, "DD-PBE0": -0.6, "HISS": -2.5, "HSE06, relaxed": -0.1}, "range_in_decades": 3.1, "H's_rate_over_D's": 1.9}, "400 °C": {"prefactor_THz": 61.0, "log10_of_the_rate_per_second": {"r²SCAN": 3.5, "HSE06": 2.8, "DD-PBE0": 2.5, "HISS": 1.1, "HSE06, relaxed": 2.9}, "range_in_decades": 2.4, "H's_rate_over_D's": 1.7}}}]}], "note_on_the_runs": "A run of rough relaxations has up to four, with the time of all and the steps of the longest.", "run_times": ["rough r²SCAN relaxations of a search, in our DFT code, 32 runs (172 atoms): 303 to 906 s each on 8 vCPUs (AMD EPYC, Intel Xeon).", "rough r²SCAN bands, with their saddles and descents, in our DFT code, 30 runs (172 atoms): 142 to 2,997 s each on 8 vCPUs (AMD EPYC, Intel Xeon).", "r²SCAN saddle search and single point, in our DFT code, 4 runs (172 atoms): 254 to 327 s each on 8 vCPUs (AMD EPYC).", "single points in HSE06, DD-PBE0, HISS, with the search for lower states, in our DFT code, 6 runs (172 atoms): 39 to 110 s each on one H200.", "HSE06 saddle search and single point, in our DFT code, 3 runs (172 atoms): 37 to 39 s each on one H200.", "r²SCAN relaxation and single point, in our DFT code, 3 runs (172 atoms): 239 to 355 s each on 8 vCPUs (AMD EPYC).", "HSE06 relaxation and single point, in our DFT code, 3 runs (172 atoms): 21 to 30 s each on one H200.", "the whole cell's rough r²SCAN force constants, by finite differences, in our DFT code, 4 runs (172 atoms): 169 to 218 s each on one H200.", "the whole cell's rough r²SCAN force constants, by finite differences, in our DFT code (172 atoms): 208 s on one H100.", "single points in r²SCAN, HSE06, DD-PBE0, HISS, with the search for lower states, in our DFT code, 2 runs (172 atoms): 49 to 59 s each on one H100."]}